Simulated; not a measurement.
{"formula": "Ni5AlSi", "space_group": "P4/mmm", "property": "orbital make-up of the electronic states", "method": {"name": "r²SCAN, with Löwdin's projections of the states", "program": "our DFT code", "known_error": "In our tests on 61 crystals, our DFT code and VASP agreed within 0.05 eV on a centre and 1 point on a share nine times in ten, but another choice of orbitals often changes a share by 10 to 60% of itself, and typically moves a centre by 0.1 eV, or by 0.3 for an early metal's d and 0.7 for a metal's p."}, "notes": ["Our DFT code projects the states on free atoms' orbitals, made orthogonal by Löwdin's method, and our own script averages over energy, so counts and shares are approximate.", "A shell's centre is the mean energy of the middle 80% of its filled states, over all its element's atoms, and its marks are the means around their 10% and 90% points. Its count includes its share of the bonds, so a formally empty shell has one too.", "Energies are from the Fermi level, and states are counted down to −12 eV, or −17 for Al 3p and Si 3p. A shell may have gaps between its marks, so its centre is a mean and needn't be a level. Weight in a distant band can pull a mark far out, and the centre too.", "Densities of states are of both spins, and are converged to about 5%, except beside narrow peaks and in dips. Those at the Fermi level are averaged over about 0.1 eV, so beside a steep edge they take in its tail.", "The rest of the states lies in shells that aren't named, such as most elements' outer s, or in no orbital, as between the atoms. Most metals' empty p shells aren't projected on, so their neighbours' counts and shares take in part of that weight."], "caution": "The crystal's structure or ground state is in some doubt; see the notes after the results.", "values": {"filled_shells": {"Ni 3d": {"electrons_per_atom": 8.9, "centre_eV": -1.82, "lower_mark_eV": -3.7, "upper_mark_eV": -0.5}, "Al 3p": {"electrons_per_atom": 2.5, "centre_eV": -3.88, "lower_mark_eV": -6.9, "upper_mark_eV": -1.6}, "Si 3p": {"electrons_per_atom": 3.2, "centre_eV": -4.12, "lower_mark_eV": -6.3, "upper_mark_eV": -1.1}}, "states_at_the_fermi_level_per_eV_per_atom": 0.65, "mean_states_per_eV_per_atom_in_ranges_from_the_fermi_level": {"−1.5 to 0 eV": 2.0, "−0.3 to 0 eV": 1.23, "0 to 0.3 eV": 0.36, "0 to 1.5 eV": 0.34}, "shares_at_the_fermi_level_percent": {"Ni 3d": 82, "Si 3p": 6, "Al 3p": 3, "the rest": 9}, "states_at_the_fermi_level_per_eV_per_atom_of_its_element": {"Ni 3d": 0.75, "Al 3p": 0.12, "Si 3p": 0.27}}, "structure": {"cell": {"a": 3.599, "c": 6.19}, "sites": [["Ni", "1a", 0, 0, 0], ["Ni", "4i", 0, 0.5, 0.28], ["Al", "1c", 0.5, 0.5, 0], ["Si", "1b", 0, 0, 0.5]], "relaxed_in": "r²SCAN", "starting_structure": "a guess, made by putting other elements into a known structure and scaling its cell"}, "ground_state": {"method": "r²SCAN", "program": "our DFT code", "energy_above_hull_meV_per_atom": 68, "magnetic_order": "ferromagnetic", "kind_of_order_is_decided_in_this_method": false}, "notes_on_the_results": {"notes": ["Within 1.5 eV of the Fermi level the density of states, per eV and atom and averaged over about 0.1 eV, is highest (2.83) at −0.90 eV. It stays above half of that from −1.93 to −0.23 eV, which reaches beyond those 1.5 eV. Within 1.5 eV of the Fermi level it is lowest (0.13) at +0.45 eV.", "The remaining notes are on the crystal's structure and ground state.", "The magnetic order is undecided, since the lowest states are too close to rank with confidence. DFT often gives a metal weak moments that the real one lacks, so this one's may not be real."]}, "run_times": {"this_property": ["Our DFT code, r²SCAN single point with density of states, 2 runs (7 atoms, 3,564-point k-mesh for the density of states, spin-polarised): 35 s (600 k-points) and 49 s (2,025 k-points) on 16 vCPUs (AMD EPYC)."]}}